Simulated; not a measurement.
{"formula": "Ba8PtSi2O14", "space_group": "C2/m", "property": "Pockels effect", "method": {"name": "the symmetry of the structure as r²SCAN relaxed it, within 0.03 Å", "program": "dft", "known_error": "It is exact for that structure, but the relaxation can lose a weak distortion, and can't find one that the starting structure's symmetry forbids."}, "notes": ["The values leave out spin–orbit coupling.", "The remaining notes are on the crystal's structure and ground state.", "In our tests on compounds of Rh, Ir, Pd, Pt or Au with oxygen or a halogen, the gap in r²SCAN was typically 30 to 50% narrower than HSE06's, which may itself be too wide."], "structure": {"cell": {"a": 20.067, "b": 5.995, "c": 7.517, "beta": 111.21}, "sites": [["Ba", "4i", 0.0942, 0, 0.4643], ["Ba", "4i", 0.1685, 0, 0.991], ["Ba", "4i", 0.3166, 0, 0.7008], ["Ba", "4i", 0.4775, 0, 0.1988], ["Pt", "2a", 0, 0, 0], ["Si", "4i", 0.3301, 0, 0.2913], ["O", "4i", 0.036, 0, 0.7694], ["O", "4i", 0.3296, 0, 0.0738], ["O", "4i", 0.4108, 0, 0.4535], ["O", "8j", 0.0782, 0.2284, 0.1362], ["O", "8j", 0.2114, 0.2764, 0.6779]], "relaxed_in": "r²SCAN", "starting_structure": "a guess, made by putting other elements into another crystal's structure, and relaxing or resizing it with learned potentials"}, "values": {"largest_r_pm_per_V": 0.0, "largest_n3r_pm_per_V": 0.0, "largest_n3r_over_the_permittivity_along_the_field_pm_per_V": 0.0}, "ground_state": {"method": "r²SCAN", "program": "dft", "energy_above_hull_meV_per_atom": 0, "magnetic_order": "none"}, "notes_on_the_results": {"notes": ["It is zero, since the crystal has an inversion centre.", "The remaining notes are on the crystal's structure and ground state.", "The crystal's relaxation began in space group C2 with 25 atoms in the primitive cell, and ended within 0.03 Å of the higher symmetry of space group C2/m."]}}